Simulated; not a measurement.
{"series": "The ideal strength of β-Si3N4-type crystals in shear on (0 1 -1 0) along [0 0 0 1]", "what_changes": "the crystal", "about": "These values are gathered from the members' own records, and the series may have further members that aren't given here. A pair of members is compared in the methods that have both. The methods disagree on it if two put it in opposite orders, each by more than any stated margin, and it's otherwise too close to tell if one is within that margin. Signs are counted likewise. A percentage is null where the mean size is within the margin. Agreement between methods doesn't show that they're right.", "quantities": [{"quantity": "the peak stress, in GPa", "methods_and_checks": ["The ideal strength is the first peak of the true stress against the engineering strain, along a path that keeps the cell's periodicity and the symmetry that the load leaves. It is an upper bound for a crystal with no defects, and real ones usually fail far below it. Each functional followed its own path in VASP 6.6.1 (a patched build), but any value of HSE06's is an estimate from a single point. On the cases calculated so far, the main method missed its check against published measurements, most of them taken from abstracts or at second hand: a crystal's lowest limit in shear differed from the stress at an indenter's first pop-in by 38% (1.9 GPa) at the median of 22 crystals, and was the higher in 12, and the order was right in 83% of the pairs whose measurements differ by over 30%."], "members": [{"member": "β-Si3N4-type Si3N4", "r2SCAN": 21.7, "PBEsol": 17.8, "RPBE": 19.0, "HSE06": 21.2}, {"member": "β-Si3N4-type Ge3N4", "r2SCAN": 12.8, "PBEsol": 10.8, "RPBE": 11.2, "HSE06": 13.5}], "agreement": {"margin": 0.2, "all methods": {"on_each_member's_sign": {"agree": 2, "disagree": 0}, "on_each_pair's_order": {"agree": 1, "disagree": 0}}, "PBEsol against r2SCAN": {"on_each_member's_sign": {"agree": 2, "disagree": 0}, "on_each_pair's_order": {"agree": 1, "disagree": 0}, "mean_difference": -2.95, "mean_absolute_difference_as_percent_of_the_mean_size": 17.1, "mean_absolute_difference_in_changes_between_members_as_percent_of_their_mean_size": 21.3}, "RPBE against r2SCAN": {"on_each_member's_sign": {"agree": 2, "disagree": 0}, "on_each_pair's_order": {"agree": 1, "disagree": 0}, "mean_difference": -2.15, "mean_absolute_difference_as_percent_of_the_mean_size": 12.5, "mean_absolute_difference_in_changes_between_members_as_percent_of_their_mean_size": 12.4}, "HSE06 against r2SCAN": {"on_each_member's_sign": {"agree": 2, "disagree": 0}, "on_each_pair's_order": {"agree": 1, "disagree": 0}, "mean_difference": 0.1, "mean_absolute_difference_as_percent_of_the_mean_size": 3.5, "mean_absolute_difference_in_changes_between_members_as_percent_of_their_mean_size": 13.5}}}, {"quantity": "the strain at the peak, in per cent", "methods_and_checks": ["The ideal strength is the first peak of the true stress against the engineering strain, along a path that keeps the cell's periodicity and the symmetry that the load leaves. It is an upper bound for a crystal with no defects, and real ones usually fail far below it. Each functional followed its own path in VASP 6.6.1 (a patched build), but any value of HSE06's is an estimate from a single point. On the cases calculated so far, the main method missed its check against published measurements, most of them taken from abstracts or at second hand: a crystal's lowest limit in shear differed from the stress at an indenter's first pop-in by 38% (1.9 GPa) at the median of 22 crystals, and was the higher in 12, and the order was right in 83% of the pairs whose measurements differ by over 30%."], "members": [{"member": "β-Si3N4-type Si3N4", "r2SCAN": 23.8, "PBEsol": 22.8, "RPBE": 23.5}, {"member": "β-Si3N4-type Ge3N4", "r2SCAN": 21.0, "PBEsol": 20.2, "RPBE": 21.0}], "agreement": {"margin": 2.0, "all methods": {"on_each_member's_sign": {"agree": 2, "disagree": 0}, "on_each_pair's_order": {"agree": 1, "disagree": 0}}, "PBEsol against r2SCAN": {"on_each_member's_sign": {"agree": 2, "disagree": 0}, "on_each_pair's_order": {"agree": 1, "disagree": 0}, "mean_difference": -0.9, "mean_absolute_difference_as_percent_of_the_mean_size": 4.0, "mean_absolute_difference_in_changes_between_members_as_percent_of_their_mean_size": 7.1}, "RPBE against r2SCAN": {"on_each_member's_sign": {"agree": 2, "disagree": 0}, "on_each_pair's_order": {"agree": 1, "disagree": 0}, "mean_difference": -0.15, "mean_absolute_difference_as_percent_of_the_mean_size": 0.7, "mean_absolute_difference_in_changes_between_members_as_percent_of_their_mean_size": 10.7}}}]}